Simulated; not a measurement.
{"title": "Ordered monolayers of R–SH (R = benzyl) on bare NiAl(110)", "method": "Plane-wave PAW DFT in VASP 6.6.1, at 0 K with no vibrations. rev-vdW-DF2 relaxed the structures, and r²SCAN+rVV10, optB88-vdW and BEEF-vdW are single points on those. The three vdW-DFs use VASP's recommended PAW datasets at 500 eV, and r²SCAN+rVV10 harder ones at 600 eV. The single points have real-space projectors, a dipole correction and on a metal a finer mesh of k-points than the relaxations. Smearing is Gaussian, of 0.15 eV on a metal and otherwise 0.03, and energies are extrapolated to none. At each density, rigid molecules with extended chains were packed from random starts, the learned potential PET-MAD-S with D3 relaxed and varied the best of those, and DFT relaxed the lowest few. The free molecule is the lowest of up to four conformers, with its chain extended. A further search started with a ring lying flat on the face, and kept only layers whose every molecule is bound to it.", "known_errors": "This kind of calculation missed our marks against measured monolayers, each of which was compared at its measured density, or else at the one with the lowest energy per molecule. For 33 layers the change of work function was off by 0.5 to 0.6 eV (69 to 87%, by the functional), mostly too negative, which is about as poor as guessing one value. Only 8 of those were measured from a clean face, and there rev-vdW-DF2 was off by 0.4 eV (56%). The tilts of 22 were off by 23° (109%), mostly too large. The thicknesses of 13 were off by 18%, and the densities of 18 by 19%, both mostly too small. The energies are unchecked. A second, harder search of 55 random layers found a packing over 0.1 eV lower for 3 of them, by up to 0.3 eV (16%). It moved their changes of work function, which depend strongly on the packing, by about 0.14 eV (12%) on average, and by up to 1.6 eV. Finer k-points moved 16 layers' energies by at most 0.02 eV (0.3% on average). The layer is a perfect crystal with at most three molecules in its cell, on a flat face. So small a cell can space the heads unevenly, which overstates a layer's crowding. A real layer has disordered chains, domains and pinholes, and may rebuild the face, as thiolates do on Cu, Ag and Au by binding adatoms. The search started from the stated form of the head, with acidic protons free to move, so another form may be lower. No barrier to forming the layer, or to its falling apart, was calculated. The energies leave out the entropy that a gas loses on binding, and any solvent, so they don't by themselves say which density forms. ", "face": {"name": "bare NiAl(110)", "made": "The slab was cut from the bulk crystal, with 4 atomic layers. The lowest 2 are held at the bulk's places. It keeps the lattice constants of r²SCAN+rVV10, and was relaxed again in each layer's own cell."}, "molecule": {"formula": "C₇H₈S", "smiles": "SCc1ccccc1", "R": "benzyl"}, "equation": "R–SH → RS* + ½ H₂", "notation": "* marks what is on the face, and a negative energy is downhill from the clean face and the gas. A tilt is from the face's normal, and the thickness runs from the clean face's highest atom to each molecule's highest, both other than H, and is averaged over the cell's molecules. The change of work function is that of the vacuum level over the face, against that under the slab.", "layers": [{"molecules_per_nm²": 4.33, "area_per_molecule_Å²": 23.1, "molecules_in_the_cell": 2, "k_points": "7×5", "energy_of_the_equation_per_molecule_eV": {"rev-vdW-DF2": -1.57, "r²SCAN+rVV10": -1.69, "optB88-vdW": -1.69, "BEEF-vdW": -1.18}, "energy_per_area_in_rev-vdW-DF2_eV_per_nm²": -6.8, "change_of_work_function_eV": {"rev-vdW-DF2": -1.37, "r²SCAN+rVV10": -1.5, "optB88-vdW": -1.33, "BEEF-vdW": -1.28}, "work_function_of_the_clean_slab_eV": {"rev-vdW-DF2": 4.92, "r²SCAN+rVV10": 4.86, "optB88-vdW": 4.88, "BEEF-vdW": 4.89}, "tilt_of_each_tail_degrees": [31, 29], "thickness_Å": 6.8, "each_molecule's_bonds_to_the_face_Å": ["S–Ni 2.30, S–Al 2.35", "S–Ni 2.27, S–Ni 2.35, S–Al 2.41"], "packings_relaxed_with_the_potential": 80, "DFT's_other_packings_above_it_eV_per_molecule": [0.04, 0.06]}, {"molecules_per_nm²": 3.46, "area_per_molecule_Å²": 28.9, "molecules_in_the_cell": 2, "k_points": "5×6", "energy_of_the_equation_per_molecule_eV": {"rev-vdW-DF2": -1.56, "r²SCAN+rVV10": -1.63, "optB88-vdW": -1.68, "BEEF-vdW": -1.22}, "energy_per_area_in_rev-vdW-DF2_eV_per_nm²": -5.4, "change_of_work_function_eV": {"rev-vdW-DF2": -1.01, "r²SCAN+rVV10": -1.11, "optB88-vdW": -0.98, "BEEF-vdW": -0.92}, "work_function_of_the_clean_slab_eV": {"rev-vdW-DF2": 4.89, "r²SCAN+rVV10": 4.86, "optB88-vdW": 4.88, "BEEF-vdW": 4.89}, "tilt_of_each_tail_degrees": [43, 53], "thickness_Å": 6.2, "each_molecule's_bonds_to_the_face_Å": ["S–Ni 2.26, S–Al 2.36", "S–Ni 2.29, S–Al 2.34"], "packings_relaxed_with_the_potential": 79, "DFT's_other_packings_above_it_eV_per_molecule": [0.0, 0.03]}], "between_the_densities": {"molecules_per_nm²_with_the_lowest_energy_per_molecule": {"rev-vdW-DF2": 4.33, "r²SCAN+rVV10": 4.33, "optB88-vdW": 4.33, "BEEF-vdW": 3.46}, "one_density_is_within_0.05_eV_of_the_lowest_in_every_method": true, "energy_of_each_added_molecule_eV": {"from 3.46 to 4.33 per nm²": {"rev-vdW-DF2": -1.6, "r²SCAN+rVV10": -1.9, "optB88-vdW": -1.7, "BEEF-vdW": -1.0}}, "note": "An added molecule's energy is a small difference between two layers, which magnifies their errors several times."}, "structure_of_one_layer": {"molecules_per_nm²": 4.33, "cell_Å": [[5.715, 0.0, 0.0], [0.0, 8.082, 0.0], [0.0, 0.0, 30.0]], "atoms_Å": ["Ni 2.86 6.06 1.00 held", "Al 4.29 0.00 1.00 held", "Ni 2.86 0.00 3.02 held", "Al 4.29 2.02 3.02 held", "Ni 2.87 2.06 5.10", "Al 4.28 4.08 5.07", "Ni 2.80 4.08 7.05", "Al 4.31 6.14 7.10", "Ni 2.86 2.02 1.00 held", "Al 4.29 4.04 1.00 held", "Ni 2.86 4.04 3.02 held", "Al 4.29 6.06 3.02 held", "Ni 2.86 6.09 5.09", "Al 4.27 0.04 5.06", "Ni 2.84 -0.00 7.12", "Al 4.30 2.03 7.19", "Ni 0.00 6.06 1.00 held", "Al 1.43 0.00 1.00 held", "Ni 0.00 0.00 3.02 held", "Al 1.43 2.02 3.02 held", "Ni -0.02 2.05 5.07", "Al 1.42 4.07 5.06", "Ni 0.03 4.04 7.08", "Al 1.41 6.11 7.13", "Ni 0.00 2.02 1.00 held", "Al 1.43 4.04 1.00 held", "Ni 0.00 4.04 3.02 held", "Al 1.43 6.06 3.02 held", "Ni -0.01 6.08 5.02", "Al 1.46 0.03 5.03", "Ni 0.05 0.01 6.92", "Al 1.41 2.05 7.10", "S 3.73 0.78 9.10", "C 2.51 1.69 10.21", "C 2.29 0.93 11.48", "C 1.11 0.19 11.67", "C 0.88 -0.47 12.89", "C 1.83 -0.40 13.91", "C 3.01 0.32 13.72", "C 3.24 0.98 12.51", "H 1.56 1.83 9.67", "H 2.97 2.67 10.40", "H 0.35 0.18 10.88", "H -0.05 -1.02 13.03", "H 1.64 -0.91 14.86", "H 3.76 0.37 14.51", "H 4.16 1.55 12.36", "S -1.39 4.43 8.80", "C -1.11 5.62 10.27", "C -0.94 4.87 11.54", "C 0.24 4.14 11.79", "C 0.43 3.51 13.02", "C -0.54 3.61 14.02", "C -1.72 4.32 13.77", "C -1.92 4.94 12.54", "H -1.99 6.30 10.29", "H -0.22 6.20 9.98", "H 1.00 4.07 11.01", "H 1.35 2.94 13.20", "H -0.38 3.12 14.98", "H -2.48 4.40 14.55", "H -2.83 5.52 12.36"]}, "run_times": ["rev-vdW-DF2 relaxation of a molecule in VASP, with the learned potential PET-MAD-S choosing the steps, 2 runs (16 atoms): 227 to 473 s each on 32 vCPUs (AMD EPYC).", "single points of a molecule in VASP, in rev-vdW-DF2, optB88-vdW, BEEF-vdW (16 atoms): 255 s on 32 vCPUs (AMD EPYC).", "single points of a molecule in VASP, in r²SCAN+rVV10 (16 atoms): 181 s on 32 vCPUs (AMD EPYC).", "rev-vdW-DF2 relaxation of a molecule in VASP, with the learned potential PET-MAD-S choosing the steps (2 atoms): 160 s on 8 vCPUs (AMD EPYC).", "single points of a molecule in VASP, in rev-vdW-DF2, optB88-vdW, BEEF-vdW (2 atoms): 206 s on 8 vCPUs (AMD EPYC).", "single points of a molecule in VASP, in r²SCAN+rVV10 (2 atoms): 183 s on 8 vCPUs (AMD EPYC).", "search over packings with the learned potential PET-MAD-S and D3, 4 runs (62 to 70 atoms): 243 to 822 s each on 32 vCPUs (AMD EPYC, Intel Xeon).", "rev-vdW-DF2 relaxation in VASP, with the learned potential PET-MAD-S choosing the steps, 6 runs (62 to 70 atoms): 1,333 to 3,721 s each on 32 vCPUs (AMD EPYC, Intel Xeon).", "rev-vdW-DF2 relaxation in VASP, with the learned potential PET-MAD-S choosing the steps, 6 runs (32 to 40 atoms): 783 to 1,128 s each on 16 vCPUs (AMD EPYC, Intel Xeon).", "single points in VASP, in rev-vdW-DF2, optB88-vdW, BEEF-vdW, 4 runs (62 to 70 atoms): 1,500 to 2,395 s each on 32 vCPUs (AMD EPYC).", "single points in VASP, in rev-vdW-DF2, optB88-vdW, BEEF-vdW, 4 runs (32 to 40 atoms): 1,207 to 2,583 s each on 16 vCPUs (AMD EPYC, Intel Xeon).", "single points in VASP, in r²SCAN+rVV10, 4 runs (32 to 70 atoms): 4,253 to 6,427 s each on 32 vCPUs (AMD EPYC, Intel Xeon).", "single points in VASP, in rev-vdW-DF2, with spin, 2 runs (62 to 70 atoms): 523 to 672 s each on 32 vCPUs (AMD EPYC)."]}